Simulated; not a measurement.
{"formula": "La2Mn12GaGe11", "space_group": "Cm", "property": "Bader charges", "method": {"name": "r²SCAN, with Bader's analysis of the density", "program": "our DFT code", "known_error": "In our tests on over 100 crystals, our DFT code's and VASP's mean charges of an element differed by 0.01 e in the median, and by about 0.3 e at most, in perchlorates, where our DFT code's match a calculation with all the electrons."}, "notes": ["Sites are numbered by element in the order of the structure's list, and are given only where an element's atoms differ by 0.05 e or more.", "A Bader charge is not an oxidation state: in a salt it's usually smaller, and in an alloy it also counts how the atoms share the space.", "Our own script averages the atoms' charges, and gives any maximum of the density on a bond between two like atoms of a non-metal or metalloid to those atoms.", "Electrons between the atoms, as in an electride, count as an atom's unless the density has a maximum there.", "The remaining notes are on the crystal's structure and ground state.", "r²SCAN can give a metal moments that are too large, or that the real one lacks, and can choose the wrong order.", "r²SCAN's large moments on Mn made several metals' volumes over 5% too large in our tests."], "structure": {"cell": {"a": 9.53, "b": 5.528, "c": 16.438, "beta": 90.06}, "sites": [["La", "2a", 0, 0, 0], ["La", "2a", 0.001, 0, 0.4992], ["Mn", "2a", 0.4985, 0, 0.1299], ["Mn", "2a", 0.498, 0, 0.8667], ["Mn", "2a", 0.4989, 0, 0.3678], ["Mn", "2a", 0.499, 0, 0.6274], ["Mn", "4b", 0.2497, 0.2496, 0.1244], ["Mn", "4b", 0.2502, 0.2499, 0.3731], ["Mn", "4b", 0.25, 0.25, 0.873], ["Mn", "4b", 0.2513, 0.2501, 0.6221], ["Ga", "2a", 0.0026, 0, 0.6768], ["Ge", "2a", 0.0035, 0, 0.1751], ["Ge", "2a", 0.0037, 0, 0.3237], ["Ge", "2a", 0.0042, 0, 0.8245], ["Ge", "2a", 0.3205, 0, 0.7466], ["Ge", "2a", 0.3221, 0, 0.2488], ["Ge", "2a", 0.3352, 0, 0.4979], ["Ge", "2a", 0.3351, 0, 0.9992], ["Ge", "2a", 0.6619, 0, 0.9993], ["Ge", "2a", 0.6628, 0, 0.4982], ["Ge", "2a", 0.6752, 0, 0.2488], ["Ge", "2a", 0.6751, 0, 0.7462]], "relaxed_in": "r²SCAN", "starting_structure": "a guess, made by putting other elements into another crystal's structure, and relaxing or resizing it with learned potentials"}, "values": {"mean_charges_e": {"La": 1.38, "Mn": 0.43, "Ga": -0.18, "Ge": -0.7}, "charges_of_unlike_sites_e": {"Mn1": 0.48, "Mn2": 0.49, "Mn3": 0.48, "Mn4": 0.4, "Mn5": 0.42, "Mn6": 0.43, "Mn7": 0.43, "Mn8": 0.35, "Ge1": -0.5, "Ge2": -0.51, "Ge3": -0.66, "Ge4": -0.58, "Ge5": -0.58, "Ge6": -0.99, "Ge7": -0.99, "Ge8": -0.92, "Ge9": -0.93, "Ge10": -0.53, "Ge11": -0.53}, "mean_basin_volumes_Å3": {"La": 20.2, "Mn": 13.0, "Ga": 18.0, "Ge": 19.9}}, "ground_state": {"method": "r²SCAN", "program": "our DFT code", "energy_above_hull_meV_per_atom": 106, "magnetic_order": "antiferromagnetic"}, "notes_on_the_results": {"notes": ["The remaining notes are on the crystal's structure and ground state.", "The crystal's structure is within 0.1 Å of space group Cmm2.", "The crystal's relaxation began in space group P6mm with 26 atoms in the primitive cell, and didn't keep that symmetry."]}, "run_times": {"this_property": ["Our DFT code, r²SCAN single point with Bader charges (52 atoms, 135 k-points, spin-polarised): 74 min on 16 vCPUs (Intel Xeon)."]}}